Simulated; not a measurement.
{"formula": "ZnAl2(SeO3)4", "space_group": "Pc", "property": "effective masses", "method": {"name": "r²SCAN without spin–orbit coupling or phonons, as the bare bands' conductivity masses, averaged over each edge's carriers at 300 K", "program": "The DFT code and BoltzTraP2 26.3.1"}, "notes": ["A carrier's mass is the harmonic mean over directions.", "The distance to the next band is the least at one k-point, among the states within 0.1 eV of the edge.", "Coordinates of k are in the reciprocal axes of the conventional cell.", "The remaining notes are on the crystal's structure and ground state.", "The gap in r²SCAN is typically 20 to 30% too narrow, by our tests."], "caution": "Some of these results are doubtful; see the notes after them.", "values": {"electron_mass_mₑ": 3.2, "electron_masses_by_direction_mₑ": {"at 11° from [101]": 1.4, "along b": 6.5, "at 12° from [10−1]": 16}, "electron_density_of_states_mass_mₑ": 4.3, "effective_density_of_conduction_states_at_300_K_per_cm3": 2.2e+20, "conduction_bottom_at": "zone-boundary point k = (0.5, 0, 0)", "distance_to_the_next_conduction_band_eV": 0.03, "hole_mass_mₑ": 11, "hole_masses_by_direction_mₑ": {"at 11° from a": 7.8, "at 11° from the normal to the ab plane": 14, "along b": 15}, "hole_density_of_states_mass_mₑ": 12, "effective_density_of_valence_states_at_300_K_per_cm3": 1.1e+21, "valence_top_at": "near k = (0.03, 0, −0.35)", "distance_to_the_next_valence_band_eV": 0.0}, "structure": {"cell": {"a": 8.008, "b": 7.827, "c": 7.887, "beta": 91.44}, "sites": [["Zn", "2a", -0.0015, 0.1049, 0.0012], ["Al", "2a", 0.1622, 0.2548, 0.408], ["Al", "2a", 0.6544, 0.2438, 0.9009], ["Se", "2a", 0.3464, 0.0698, 0.1099], ["Se", "2a", 0.4785, 0.4388, 0.5766], ["Se", "2a", 0.7424, 0.1787, 0.3272], ["Se", "2a", 0.9748, 0.4143, 0.7072], ["O", "2a", 0.0649, 0.4659, 0.362], ["O", "2a", 0.1388, 0.2977, 0.6415], ["O", "2a", 0.1773, 0.1942, 0.1743], ["O", "2a", 0.2219, 0.0198, 0.4524], ["O", "2a", 0.385, 0.3228, 0.4154], ["O", "2a", 0.4447, 0.2188, -0.001], ["O", "2a", 0.5861, 0.2779, 0.6753], ["O", "2a", 0.64, 0.4718, 0.9674], ["O", "2a", 0.6455, 0.0059, 0.8563], ["O", "2a", 0.7872, 0.1732, 0.1135], ["O", "2a", 0.8857, 0.2595, 0.8345], ["O", "2a", 0.9397, 0.1331, 0.4091]], "relaxed_in": "r²SCAN", "starting_structure": "a guess, made by putting other elements into another crystal's structure, and relaxing or resizing it with learned potentials"}, "ground_state": {"method": "r²SCAN", "program": "dft", "energy_above_hull_meV_per_atom": 2, "magnetic_order": "none"}, "notes_on_the_results": {"on_the_method": {"known_error": "We have no test on bands as narrow as its electrons' and holes', whose masses depend strongly on the functional, and whose real carriers often hop as small polarons."}}, "run_times": {"this_property": ["r²SCAN single point with band energies, 7 runs (38 atoms, 3×3×3 k-mesh): from 9 s (bands at 1 k-point) to 3.2 min (bands at 320 k-points) on 16 vCPUs (AMD EPYC), summing to 11 min.", "BoltzTraP2, band interpolation and Boltzmann transport (38 atoms, 8 bands, 642 irreducible k-points): 12 s on 4 vCPUs (Intel Xeon).", "Together these used 3.0 vCPU-hours."]}}